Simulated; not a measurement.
{"series": "Local modes of an interstitial N paired with another defect, in silicon", "what_changes": "the partner, with the pair's charge", "about": "These values are gathered from the members' own records, and the series may have further members that aren't given here. A pair of members is compared in the methods that have both. The methods disagree on it if two put it in opposite orders, each by more than any stated margin, and it's otherwise too close to tell if one is within that margin. Signs are counted likewise. A percentage is null where the mean size is within the margin. Agreement between methods doesn't show that they're right.", "quantities": [{"quantity": "the harmonic wavenumber of the highest local vibrational mode of the defect's light atoms and their neighbours, in cm⁻¹", "methods_and_checks": ["Plane-wave PAW DFT in VASP, by finite displacements, in cells of 64 to 224 sites. Each method relaxes the defect itself, on one fixed lattice. A mode counts as local only outside the host's phonon bands, so a defect with none may still vibrate faster than one whose mode lies in a gap between them. Another method's value is for the mode that is highest in r²SCAN, though it may not be that method's own highest. It's r²SCAN's value times their ratio, which may be from a smaller cell or fewer k-points. A small v is a vacancy. For modes of heavier atoms, r²SCAN passed a check against 45 measured lines in semiconductors, with none in an oxide. It found no mode for one. Its harmonic values of the rest were 2.0% off on average and 9% at worst, and its changes between defects in one host were 8% off, with the right sign in 269 of the 270 that were over 3%. HSE06 was about 2% off, and PBEsol and RPBE 3 to 4% too low."], "members": [{"member": "C_Si–N_i(+1)", "note": "In r²SCAN it lies 72% above the host's phonon bands. The light atom with the largest share is N (68%), which is nearest to Si at 1.69 Å and Si at 1.80 Å.", "r²SCAN": 894.0, "HSE06": 909.0, "PBEsol": 859.0, "RPBE": 860.0}, {"member": "C_Si–N_i(-1)", "note": "In r²SCAN it lies 143% above the host's phonon bands. The light atom with the largest share is N (81%), which is nearest to Si at 1.63 Å and Si at 1.64 Å.", "r²SCAN": 1263.0, "HSE06": 1272.0, "PBEsol": 1187.0, "RPBE": 1195.0}, {"member": "C_Si–N_i(0)", "note": "In r²SCAN it lies 66% above the host's phonon bands. The light atom with the largest share is N (74%), which is nearest to Si at 1.73 Å and Si at 1.78 Å.", "r²SCAN": 862.0, "HSE06": 874.0, "PBEsol": 844.0, "RPBE": 839.0}, {"member": "N_i–N_i(0)", "note": "In r²SCAN it lies 108% above the host's phonon bands. The light atom with the largest share is N (45%), which is nearest to Si at 1.73 Å and Si at 1.73 Å.", "r²SCAN": 1079.0, "HSE06": 1089.0, "PBEsol": 1052.0, "RPBE": 1047.0}, {"member": "N_i–O_i(+1)", "note": "In r²SCAN it lies 94% above the host's phonon bands. The light atom with the largest share is N (82%), which is nearest to Si at 1.72 Å and Si at 1.74 Å.", "r²SCAN": 1008.0, "HSE06": 1018.0, "PBEsol": 983.0, "RPBE": 978.0}, {"member": "S_Si–N_i(+1)", "note": "In r²SCAN it lies 101% above the host's phonon bands. The light atom with the largest share is N (82%), which is nearest to Si at 1.71 Å and Si at 1.73 Å.", "r²SCAN": 1046.0, "HSE06": 1059.0, "PBEsol": 1016.0, "RPBE": 1011.0}, {"member": "S_Si–N_i(0)", "note": "In r²SCAN it lies 101% above the host's phonon bands. The light atom with the largest share is N (82%), which is nearest to Si at 1.71 Å and Si at 1.74 Å. A small gap between its levels may soften it. It's sensitive to the cell's size.", "r²SCAN": 1042.0, "PBEsol": 1013.0, "RPBE": 1010.0}, {"member": "Ge_Si–N_i(+1)", "note": "In r²SCAN it lies 70% above the host's phonon bands. The light atom with the largest share is N (71%), which is nearest to Si at 1.70 Å and Si at 1.78 Å.", "r²SCAN": 882.0, "HSE06": 899.0, "PBEsol": 850.0, "RPBE": 851.0}, {"member": "Ge_Si–N_i(-1)", "note": "In r²SCAN it lies 136% above the host's phonon bands. The light atom with the largest share is N (80%), which is nearest to Si at 1.64 Å and Si at 1.64 Å.", "r²SCAN": 1225.0, "HSE06": 1232.0, "PBEsol": 1140.0, "RPBE": 1149.0}, {"member": "Ge_Si–N_i(0)", "note": "In r²SCAN it lies 71% above the host's phonon bands. The light atom with the largest share is N (77%), which is nearest to Si at 1.73 Å and Si at 1.76 Å.", "r²SCAN": 889.0, "HSE06": 895.0, "PBEsol": 871.0, "RPBE": 863.0}, {"member": "As_Si–N_i(0)", "note": "In r²SCAN it lies 94% above the host's phonon bands. The light atom with the largest share is N (80%), which is nearest to Si at 1.71 Å and Si at 1.73 Å.", "r²SCAN": 1005.0, "HSE06": 1021.0, "PBEsol": 972.0, "RPBE": 968.0}, {"member": "Se_Si–N_i(+1)", "note": "In r²SCAN it lies 101% above the host's phonon bands. The light atom with the largest share is N (81%), which is nearest to Si at 1.71 Å and Si at 1.73 Å.", "r²SCAN": 1042.0, "HSE06": 1056.0, "PBEsol": 1008.0, "RPBE": 1006.0}, {"member": "Sn_Si–N_i(+1)", "note": "In r²SCAN it lies 81% above the host's phonon bands. The light atom with the largest share is N (78%), which is nearest to Si at 1.71 Å and Si at 1.75 Å. Its form may be metastable in r²SCAN.", "r²SCAN": 939.0, "HSE06": 951.0, "PBEsol": 918.0, "RPBE": 920.0}, {"member": "Sn_Si–N_i(-1)", "note": "In r²SCAN it lies 76% above the host's phonon bands. The light atom with the largest share is N (80%), which is nearest to Si at 1.74 Å and Si at 1.75 Å.", "r²SCAN": 914.0, "HSE06": 926.0, "PBEsol": 902.0, "RPBE": 896.0}, {"member": "Sn_Si–N_i(0)", "note": "In r²SCAN it lies 76% above the host's phonon bands. The light atom with the largest share is N (79%), which is nearest to Si at 1.73 Å and Si at 1.76 Å.", "r²SCAN": 913.0, "HSE06": 922.0, "PBEsol": 900.0, "RPBE": 892.0}, {"member": "Sb_Si–N_i(+1)", "note": "In r²SCAN it lies 73% above the host's phonon bands. The light atom with the largest share is N (77%), which is nearest to Si at 1.73 Å and Si at 1.74 Å.", "r²SCAN": 898.0, "HSE06": 903.0, "PBEsol": 874.0, "RPBE": 872.0}, {"member": "Sb_Si–N_i(+2)", "note": "In r²SCAN it lies 69% above the host's phonon bands. The light atom with the largest share is N (73%), which is nearest to Si at 1.70 Å and Si at 1.75 Å.", "r²SCAN": 877.0, "HSE06": 893.0, "PBEsol": 834.0, "RPBE": 847.0}, {"member": "Sb_Si–N_i(0)", "note": "In r²SCAN it lies 94% above the host's phonon bands. The light atom with the largest share is N (80%), which is nearest to Si at 1.71 Å and Si at 1.74 Å.", "r²SCAN": 1005.0, "HSE06": 1023.0, "PBEsol": 973.0, "RPBE": 974.0}, {"member": "Te_Si–N_i(+1)", "note": "In r²SCAN it lies 100% above the host's phonon bands. The light atom with the largest share is N (81%), which is nearest to Si at 1.71 Å and Si at 1.74 Å.", "r²SCAN": 1039.0, "HSE06": 1056.0, "PBEsol": 1009.0, "RPBE": 1007.0}, {"member": "Bi_Si–N_i(+1)", "note": "In r²SCAN it lies 83% above the host's phonon bands. The light atom with the largest share is N (78%), which is nearest to Si at 1.73 Å and Si at 1.74 Å.", "r²SCAN": 950.0, "HSE06": 957.0, "PBEsol": 928.0, "RPBE": 926.0}, {"member": "Bi_Si–N_i(+2)", "note": "In r²SCAN it lies 70% above the host's phonon bands. The light atom with the largest share is N (76%), which is nearest to Si at 1.71 Å and Si at 1.74 Å.", "r²SCAN": 882.0, "HSE06": 887.0, "PBEsol": 882.0, "RPBE": 873.0}, {"member": "Bi_Si–N_i(0)", "note": "In r²SCAN it lies 97% above the host's phonon bands. The light atom with the largest share is N (80%), which is nearest to Si at 1.71 Å and Si at 1.74 Å.", "r²SCAN": 1022.0, "HSE06": 1040.0, "PBEsol": 995.0, "RPBE": 991.0}], "agreement": {"margin": 10.0, "all methods": {"on_each_member's_sign": {"agree": 22, "disagree": 0}, "on_each_pair's_order": {"agree": 204, "disagree": 3, "too_close_to_tell": 24}}, "PBEsol against r²SCAN": {"on_each_member's_sign": {"agree": 22, "disagree": 0}, "on_each_pair's_order": {"agree": 207, "disagree": 1, "too_close_to_tell": 23}, "mean_difference": -30.3, "mean_absolute_difference_as_percent_of_the_mean_size": 3.1, "mean_absolute_difference_in_changes_between_members_as_percent_of_their_mean_size": 15.8}, "RPBE against r²SCAN": {"on_each_member's_sign": {"agree": 22, "disagree": 0}, "on_each_pair's_order": {"agree": 208, "disagree": 1, "too_close_to_tell": 22}, "mean_difference": -31.9, "mean_absolute_difference_as_percent_of_the_mean_size": 3.2, "mean_absolute_difference_in_changes_between_members_as_percent_of_their_mean_size": 12.0}, "HSE06 against r²SCAN": {"on_each_member's_sign": {"agree": 21, "disagree": 0}, "on_each_pair's_order": {"agree": 190, "disagree": 0, "too_close_to_tell": 20}, "mean_difference": 11.8, "mean_absolute_difference_as_percent_of_the_mean_size": 1.2, "mean_absolute_difference_in_changes_between_members_as_percent_of_their_mean_size": 4.3}}}]}